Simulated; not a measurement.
{"series": "Diffusion of Sb along the Σ5 (210)[001] symmetric tilt boundary of metals", "what_changes": "the host", "about": "These values are gathered from the members' own records, and the series may have further members that aren't given here. A pair of members is compared in the methods that have both. The methods disagree on it if two put it in opposite orders, each by more than any stated margin, and it's otherwise too close to tell if one is within that margin. Signs are counted likewise. A percentage is null where the mean size is within the margin. Agreement between methods doesn't show that they're right.", "quantities": [{"quantity": "activation energy in the easiest direction, in eV", "methods_and_checks": ["r²SCAN forms and saddles in the DFT code, from a learned potential's search, with the other methods as single points on those structures, scaled to their own lattices. They're at 0 K, with one defect in a small periodic cell. Each activation energy counts from the lowest state in its own cell, so a boundary that binds the mover can have a higher one than the crystal and still carry more. H, B, C, N and O were made to travel only as interstitials. This sort missed its lab check, of activation energies in metals. Differences between guests in one metal were off by 0.41 eV, or 148% of their measured size. Differences between metals' self-diffusion were off by 0.50 eV, or 54% of their measured size. Most guests' measurements are of the triple product, which includes segregation, and were compared with the route's top over the guest in the perfect crystal. The median of three of our higher-energy boundaries stood for a polycrystal. Each was taken in its easiest direction, though a real polycrystal needs the harder ones too."], "members": [{"member": "Cu (fcc)", "note": "For Sb in place of Cu, with one Cu vacancy, at the boundary: in this narrow cell it can travel through its periodic image, by a closed row of displaced atoms or by leaving a part of itself behind, which is no lone defect's route. Such forms, and the hops whose proposed paths do so, were set aside. ", "r²SCAN": 1.15, "PBEsol": 1.25, "RPBE": 0.97}, {"member": "Mo (bcc)", "note": "For Sb in place of Mo, with one Mo vacancy, at the boundary: in this narrow cell it can travel through its periodic image, by a closed row of displaced atoms or by leaving a part of itself behind, which is no lone defect's route. Such forms, and the hops whose proposed paths do so, were set aside. For Sb as an interstitial, or on a site beside an interstitial Mo atom, at the boundary: in this narrow cell it can travel through its periodic image, by a closed row of displaced atoms or by leaving a part of itself behind, which is no lone defect's route. Such forms, and the hops whose proposed paths do so, were set aside. For Sb as an interstitial, or on a site beside an interstitial Mo atom, at the boundary: at its highest point along [001] the two sides have sheared by 0.4 Å, which one defect couldn't do to a wide boundary, so that barrier may depend on the cell's width.", "r²SCAN": 2.71, "PBEsol": 2.77, "RPBE": 2.59}, {"member": "Rh (fcc)", "r²SCAN": 1.98, "PBEsol": 2.12, "RPBE": 1.82}, {"member": "Ir (fcc)", "r²SCAN": 2.5, "PBEsol": 2.59, "RPBE": 2.26}], "agreement": {"margin": 0.05, "all methods": {"on_each_member's_sign": {"agree": 4, "disagree": 0}, "on_each_pair's_order": {"agree": 6, "disagree": 0}}, "PBEsol against r²SCAN": {"on_each_member's_sign": {"agree": 4, "disagree": 0}, "on_each_pair's_order": {"agree": 6, "disagree": 0}, "mean_difference": 0.0975, "mean_absolute_difference_as_percent_of_the_mean_size": 4.7, "mean_absolute_difference_in_changes_between_members_as_percent_of_their_mean_size": 4.8}, "RPBE against r²SCAN": {"on_each_member's_sign": {"agree": 4, "disagree": 0}, "on_each_pair's_order": {"agree": 6, "disagree": 0}, "mean_difference": -0.175, "mean_absolute_difference_as_percent_of_the_mean_size": 8.4, "mean_absolute_difference_in_changes_between_members_as_percent_of_their_mean_size": 7.3}}}, {"quantity": "segregation energy of the lowest state, in eV (negative where it's bound)", "methods_and_checks": ["r²SCAN forms and saddles in the DFT code, from a learned potential's search, with the other methods as single points on those structures, scaled to their own lattices. They're at 0 K, with one defect in a small periodic cell. Each activation energy counts from the lowest state in its own cell, so a boundary that binds the mover can have a higher one than the crystal and still carry more. H, B, C, N and O were made to travel only as interstitials. This sort missed its lab check, of activation energies in metals. Differences between guests in one metal were off by 0.41 eV, or 148% of their measured size. Differences between metals' self-diffusion were off by 0.50 eV, or 54% of their measured size. Most guests' measurements are of the triple product, which includes segregation, and were compared with the route's top over the guest in the perfect crystal. The median of three of our higher-energy boundaries stood for a polycrystal. Each was taken in its easiest direction, though a real polycrystal needs the harder ones too."], "members": [{"member": "Cu (fcc)", "note": "For Sb in place of Cu, with one Cu vacancy, at the boundary: in this narrow cell it can travel through its periodic image, by a closed row of displaced atoms or by leaving a part of itself behind, which is no lone defect's route. Such forms, and the hops whose proposed paths do so, were set aside. ", "r²SCAN": -0.97, "PBEsol": -1.03, "RPBE": -0.83}, {"member": "Mo (bcc)", "note": "For Sb in place of Mo, with one Mo vacancy, at the boundary: in this narrow cell it can travel through its periodic image, by a closed row of displaced atoms or by leaving a part of itself behind, which is no lone defect's route. Such forms, and the hops whose proposed paths do so, were set aside. For Sb as an interstitial, or on a site beside an interstitial Mo atom, at the boundary: in this narrow cell it can travel through its periodic image, by a closed row of displaced atoms or by leaving a part of itself behind, which is no lone defect's route. Such forms, and the hops whose proposed paths do so, were set aside. For Sb as an interstitial, or on a site beside an interstitial Mo atom, at the boundary: at its highest point along [001] the two sides have sheared by 0.4 Å, which one defect couldn't do to a wide boundary, so that barrier may depend on the cell's width.", "r²SCAN": -0.76, "PBEsol": -0.74, "RPBE": -0.83}, {"member": "Rh (fcc)", "r²SCAN": -0.76, "PBEsol": -0.8, "RPBE": -0.71}, {"member": "Ir (fcc)", "r²SCAN": -1.24, "PBEsol": -1.26, "RPBE": -1.17}], "agreement": {"margin": 0.05, "all methods": {"on_each_member's_sign": {"agree": 4, "disagree": 0}, "on_each_pair's_order": {"agree": 4, "disagree": 1, "too_close_to_tell": 1}}, "PBEsol against r²SCAN": {"on_each_member's_sign": {"agree": 4, "disagree": 0}, "on_each_pair's_order": {"agree": 5, "disagree": 0, "too_close_to_tell": 1}, "mean_difference": -0.025, "mean_absolute_difference_as_percent_of_the_mean_size": 3.8, "mean_absolute_difference_in_changes_between_members_as_percent_of_their_mean_size": 15.8}, "RPBE against r²SCAN": {"on_each_member's_sign": {"agree": 4, "disagree": 0}, "on_each_pair's_order": {"agree": 4, "disagree": 0, "too_close_to_tell": 2}, "mean_difference": 0.0475, "mean_absolute_difference_as_percent_of_the_mean_size": 8.8, "mean_absolute_difference_in_changes_between_members_as_percent_of_their_mean_size": 39.4}}}, {"quantity": "activation energy in the easiest direction less the perfect crystal's, in eV", "methods_and_checks": ["r²SCAN forms and saddles in the DFT code, from a learned potential's search, with the other methods as single points on those structures, scaled to their own lattices. They're at 0 K, with one defect in a small periodic cell. Each activation energy counts from the lowest state in its own cell, so a boundary that binds the mover can have a higher one than the crystal and still carry more. H, B, C, N and O were made to travel only as interstitials. This sort missed its lab check, of activation energies in metals. Differences between guests in one metal were off by 0.41 eV, or 148% of their measured size. Differences between metals' self-diffusion were off by 0.50 eV, or 54% of their measured size. Most guests' measurements are of the triple product, which includes segregation, and were compared with the route's top over the guest in the perfect crystal. The median of three of our higher-energy boundaries stood for a polycrystal. Each was taken in its easiest direction, though a real polycrystal needs the harder ones too."], "members": [{"member": "Cu (fcc)", "note": "For Sb in place of Cu, with one Cu vacancy, at the boundary: in this narrow cell it can travel through its periodic image, by a closed row of displaced atoms or by leaving a part of itself behind, which is no lone defect's route. Such forms, and the hops whose proposed paths do so, were set aside. ", "r²SCAN": -0.48, "PBEsol": -0.49, "RPBE": -0.44}, {"member": "Mo (bcc)", "note": "For Sb in place of Mo, with one Mo vacancy, at the boundary: in this narrow cell it can travel through its periodic image, by a closed row of displaced atoms or by leaving a part of itself behind, which is no lone defect's route. Such forms, and the hops whose proposed paths do so, were set aside. For Sb as an interstitial, or on a site beside an interstitial Mo atom, at the boundary: in this narrow cell it can travel through its periodic image, by a closed row of displaced atoms or by leaving a part of itself behind, which is no lone defect's route. Such forms, and the hops whose proposed paths do so, were set aside. For Sb as an interstitial, or on a site beside an interstitial Mo atom, at the boundary: at its highest point along [001] the two sides have sheared by 0.4 Å, which one defect couldn't do to a wide boundary, so that barrier may depend on the cell's width.", "r²SCAN": -1.48, "PBEsol": -1.25, "RPBE": -1.15}, {"member": "Rh (fcc)", "r²SCAN": -1.38, "PBEsol": -1.58, "RPBE": -1.3}, {"member": "Ir (fcc)", "r²SCAN": -1.26, "PBEsol": -1.5, "RPBE": -1.25}], "agreement": {"margin": 0.05, "all methods": {"on_each_member's_sign": {"agree": 4, "disagree": 0}, "on_each_pair's_order": {"agree": 3, "disagree": 2, "too_close_to_tell": 1}}, "PBEsol against r²SCAN": {"on_each_member's_sign": {"agree": 4, "disagree": 0}, "on_each_pair's_order": {"agree": 4, "disagree": 2}, "mean_difference": -0.055, "mean_absolute_difference_as_percent_of_the_mean_size": 14.8, "mean_absolute_difference_in_changes_between_members_as_percent_of_their_mean_size": 51.3}, "RPBE against r²SCAN": {"on_each_member's_sign": {"agree": 4, "disagree": 0}, "on_each_pair's_order": {"agree": 3, "disagree": 2, "too_close_to_tell": 1}, "mean_difference": 0.115, "mean_absolute_difference_as_percent_of_the_mean_size": 10.0, "mean_absolute_difference_in_changes_between_members_as_percent_of_their_mean_size": 32.1}}}, {"quantity": "activation energy of that mover's dilute flux in the easiest direction less the perfect crystal's, in eV (with the segregation energy counted)", "methods_and_checks": ["r²SCAN forms and saddles in the DFT code, from a learned potential's search, with the other methods as single points on those structures, scaled to their own lattices. They're at 0 K, with one defect in a small periodic cell. Each activation energy counts from the lowest state in its own cell, so a boundary that binds the mover can have a higher one than the crystal and still carry more. H, B, C, N and O were made to travel only as interstitials. This sort missed its lab check, of activation energies in metals. Differences between guests in one metal were off by 0.41 eV, or 148% of their measured size. Differences between metals' self-diffusion were off by 0.50 eV, or 54% of their measured size. Most guests' measurements are of the triple product, which includes segregation, and were compared with the route's top over the guest in the perfect crystal. The median of three of our higher-energy boundaries stood for a polycrystal. Each was taken in its easiest direction, though a real polycrystal needs the harder ones too."], "members": [{"member": "Cu (fcc)", "note": "For Sb in place of Cu, with one Cu vacancy, at the boundary: in this narrow cell it can travel through its periodic image, by a closed row of displaced atoms or by leaving a part of itself behind, which is no lone defect's route. Such forms, and the hops whose proposed paths do so, were set aside. ", "r²SCAN": -1.46, "PBEsol": -1.52, "RPBE": -1.27}, {"member": "Mo (bcc)", "note": "For Sb in place of Mo, with one Mo vacancy, at the boundary: in this narrow cell it can travel through its periodic image, by a closed row of displaced atoms or by leaving a part of itself behind, which is no lone defect's route. Such forms, and the hops whose proposed paths do so, were set aside. For Sb as an interstitial, or on a site beside an interstitial Mo atom, at the boundary: in this narrow cell it can travel through its periodic image, by a closed row of displaced atoms or by leaving a part of itself behind, which is no lone defect's route. Such forms, and the hops whose proposed paths do so, were set aside. For Sb as an interstitial, or on a site beside an interstitial Mo atom, at the boundary: at its highest point along [001] the two sides have sheared by 0.4 Å, which one defect couldn't do to a wide boundary, so that barrier may depend on the cell's width.", "r²SCAN": -2.24, "PBEsol": -1.99, "RPBE": -1.98}, {"member": "Rh (fcc)", "r²SCAN": -2.13, "PBEsol": -2.37, "RPBE": -2.01}, {"member": "Ir (fcc)", "r²SCAN": -2.5, "PBEsol": -2.77, "RPBE": -2.42}], "agreement": {"margin": 0.05, "all methods": {"on_each_member's_sign": {"agree": 4, "disagree": 0}, "on_each_pair's_order": {"agree": 5, "disagree": 1}}, "PBEsol against r²SCAN": {"on_each_member's_sign": {"agree": 4, "disagree": 0}, "on_each_pair's_order": {"agree": 5, "disagree": 1}, "mean_difference": -0.08, "mean_absolute_difference_as_percent_of_the_mean_size": 9.8, "mean_absolute_difference_in_changes_between_members_as_percent_of_their_mean_size": 53.9}, "RPBE against r²SCAN": {"on_each_member's_sign": {"agree": 4, "disagree": 0}, "on_each_pair's_order": {"agree": 5, "disagree": 0, "too_close_to_tell": 1}, "mean_difference": 0.163, "mean_absolute_difference_as_percent_of_the_mean_size": 7.8, "mean_absolute_difference_in_changes_between_members_as_percent_of_their_mean_size": 18.9}}}]}